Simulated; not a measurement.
{"formula": "SrPd(PO4)2", "space_group": "C2/c", "property": "lattice thermal conductivity", "of": {"temperature_K": 300}, "method": {"name": "the phonons' Boltzmann equation with three-phonon, four-phonon and isotope scattering, and wave-like tunnelling between branches, on forces from r²SCAN", "program": "The DFT code, phono3py 4.13 and FourPhonon 1.3, with our own scripts for the force constants", "known_error": "In our test of r²SCAN near 300 K on 44 crystals that are bonded in three dimensions, it lay typically 13% above single crystals' measured values and 50% above polycrystals', and one in ten was off by a factor of 2."}, "notes": ["The crystal is taken as perfectly ordered, and any mixing of its elements on one kind of site, as in a solid solution, would usually lower the conductivity, and greatly if their masses differ widely.", "The conductivity is a mean over directions, for the perfect lattice as it is at 0 K, whether or not that survives to this temperature.", "The force constants were fitted to the forces in 70 randomly displaced supercells, with Born charges found by perturbation theory with r²SCAN.", "The strongest bonds set the cubic forces' share, which says little of a loosely held atom.", "The carriers' medians are weighted by the heat that each mode carries, and that of the free path needn't be the product of the other two. These medians follow whichever modes still carry the heat, so more scattering can raise them.", "Branches are counted from the lowest at each wavevector.", "The phonons' mesh has 270 wavevectors, and a listed mode's share of the heat is that of all its equivalent wavevectors together. The modes nearest Γ also stand for the longer waves that the mesh misses, so their shares, and those of the lowest frequencies, depend on the mesh.", "Tunnelling between branches is in the conductivity, and is left out of the shares of the heat and of the medians.", "An element's sites are numbered in the order in which the structure lists them.", "Wavevectors q are in the reciprocal axes of the conventional cell.", "The remaining notes are on the crystal's structure and ground state.", "In our tests on compounds of Rh, Ir, Pd, Pt or Au with oxygen or a halogen, the gap in r²SCAN was typically 30 to 50% narrower than HSE06's, which may itself be too wide."], "values": {"conductivity_W_per_m_K": 3.2, "conductivity_by_axis_W_per_m_K": {"a": 2.3, "b": 4.3, "c": 2.6}, "principal_conductivities_W_per_m_K": [2.2, 3.1, 4.3], "isotopically_pure_conductivity_W_per_m_K": 3.2, "conductivity_in_100_nm_grains_W_per_m_K": 2.4, "conductivity_by_axis_within_one_100_nm_grain_W_per_m_K": {"a": 1.7, "b": 3.5, "c": 2.1}, "frequency_below_which_heat_is_carried_in_100_nm_grains_cm-1": {"50%": 73, "90%": 315}, "percent_of_heat_by_the_lowest_three_branches_in_100_nm_grains": 58, "lattice_thermal_diffusivity_mm2_per_s": 1.5, "isochoric_heat_capacity_MJ_per_m3_K": 2.16, "heat_carriers": {"median_free_path_nm": 25, "median_speed_km_per_s": 2.9, "median_lifetime_ps": 7.2, "percent_of_heat_capacity_that_carries_half_the_heat": 0.65}, "frequency_below_which_heat_is_carried_cm-1": {"50%": 58, "90%": 272}, "percent_of_heat_by_frequency_cm-1": {"0 to 50": 42, "50 to 100": 30, "100 to 150": 8, "150 to 200": 4, "200 to 250": 4, "250 to 300": 3, "300 to 350": 2, "350 to 400": 1, "400 to 450": 1, "over 450": 4}, "percent_of_heat_by_branch": {"1": 22, "2": 25, "3": 22, "4": 2, "5": 2, "6": 2, "7 to 72": 26}, "modes_that_carry_the_most_heat": [{"branch": 3, "at": "q = (1/3, 0, 0)", "equivalent_wavevectors": 2, "frequency_cm-1": 41, "speed_km_per_s": 5.3, "lifetime_ps": 26, "percent_of_heat": 4.4}, {"branch": 3, "at": "q = (0, 1/9, 0)", "equivalent_wavevectors": 2, "frequency_cm-1": 49, "speed_km_per_s": 6.7, "lifetime_ps": 15, "percent_of_heat": 4.0}, {"branch": 2, "at": "q = (0, 0, 1/5)", "equivalent_wavevectors": 2, "frequency_cm-1": 33, "speed_km_per_s": 3.5, "lifetime_ps": 44, "percent_of_heat": 3.8}, {"branch": 3, "at": "q = (1/3, 1/9, −1/5)", "equivalent_wavevectors": 4, "frequency_cm-1": 63, "speed_km_per_s": 5.4, "lifetime_ps": 9.0, "percent_of_heat": 3.0}, {"branch": 3, "at": "q = (0, 1/9, 1/5)", "equivalent_wavevectors": 4, "frequency_cm-1": 73, "speed_km_per_s": 5.4, "lifetime_ps": 7.5, "percent_of_heat": 2.5}, {"branch": 1, "at": "q = (0, 1/9, 0)", "equivalent_wavevectors": 2, "frequency_cm-1": 21, "speed_km_per_s": 3.0, "lifetime_ps": 44, "percent_of_heat": 2.3}, {"branch": 2, "at": "q = (1/3, 1/9, 0)", "equivalent_wavevectors": 4, "frequency_cm-1": 33, "speed_km_per_s": 3.0, "lifetime_ps": 22, "percent_of_heat": 2.1}, {"branch": 1, "at": "q = (1/3, 1/9, 0)", "equivalent_wavevectors": 4, "frequency_cm-1": 31, "speed_km_per_s": 3.0, "lifetime_ps": 21, "percent_of_heat": 2.0}], "heat_capacity_weighted_anharmonic_linewidth_percent_of_frequency": 2.3, "cubic_forces_at_classical_thermal_displacements_percent_of_harmonic": 14, "four_phonon_percent_of_heat_carrying_phonons_scattering": 12, "tunnelling_percent_of_conductivity": 12}, "structure": {"cell": {"a": 16.363, "b": 5.175, "c": 7.976, "beta": 115.53}, "sites": [["Sr", "4e", 0, 0.685, 0.25], ["Pd", "4c", 0.25, 0.25, 0], ["P", "8f", 0.1473, 0.2401, 0.2645], ["O", "8f", 0.0548, 0.2784, 0.1062], ["O", "8f", 0.1429, 0.022, 0.8601], ["O", "8f", 0.1603, 0.4607, 0.4089], ["O", "8f", 0.2305, 0.2344, 0.2252]], "relaxed_in": "r²SCAN", "starting_structure": "a guess, made by putting other elements into another crystal's structure, and relaxing or resizing it with learned potentials"}, "ground_state": {"method": "r²SCAN", "program": "dft", "energy_above_hull_meV_per_atom": 4, "magnetic_order": "none"}, "notes_on_the_results": {"notes": ["The direction of the lowest principal value lies 18° from a.", "The conductivity would be 13% higher without four-phonon scattering, and unchanged in the relaxation-time approximation.", "Our own correction for the longest sound waves, which phono3py's mesh samples poorly, gives 15% of the conductivity.", "The grains' walls are taken to scatter every phonon. The conductivity in grains includes 0.37 W/(m K) of tunnelling, which was calculated again with the walls' scattering added to the modes' widths. The values by axis within one grain include tunnelling.", "Tunnelling isn't calculated again for the mean values without four-phonon scattering and with one isotope of each element, but is held at 0.37 W/(m K).", "By the fitted force constants, the lowest optical mode at Γ is 74 cm⁻¹, moving the atoms mostly along b, with 73% of its kinetic energy on Sr and 25% on O (11% on O3); and the lowest mode of the waves that double the cell, at the zone-boundary point q = (1, 0, 0), is 56 cm⁻¹, moving the atoms mostly along c, with 41% of its kinetic energy on Pd, 38% on O (12% on O4 and 11% on O2) and 19% on P. A mode can be low because its atoms are heavy, so these shares needn't show which atom is held most loosely.", "A separate calculation of its harmonic spectrum, by frozen waves, found no imaginary mode at its own wavevectors."]}, "run_times": {"this_property": ["Drawing of randomly displaced supercells: 3 s on 4 vCPUs (AMD EPYC).", "r²SCAN single point, 74 runs: from 7 s (72 atoms, 2×2×2 k-mesh) to 34 s (120 atoms, 2×2×2 k-mesh) on 16 vCPUs (AMD EPYC), summing to 21 min.", "r²SCAN DFPT permittivity and Born charges with their ground state (24 atoms, 48 k-points, further k-points of its own for the field's response): 27 s on 16 vCPUs (AMD EPYC).", "phono3py and FourPhonon, phonon Boltzmann transport with three-phonon scattering and randomly sampled four-phonon processes, after a fit of force constants to given forces (24 atoms, 270 three-phonon q-points): 8.4 min on 16 vCPUs (AMD EPYC).", "Together these used 8.1 vCPU-hours."]}}